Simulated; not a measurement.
{"series": "Thermal ALD from Ru(dmbd)(CO)3 and O3", "what_changes": "the film or its face", "about": "These values are gathered from the members' own records, and the series may have further members that aren't given here. A pair of members is compared in the methods that have both. The methods disagree on it if two put it in opposite orders, each by more than any stated margin, and it's otherwise too close to tell if one is within that margin. Signs are counted likewise. A percentage is null where the mean size is within the margin. Agreement between methods doesn't show that they're right.", "quantities": [{"quantity": "the lowest temperature at which the film grows, limited or not, in K", "methods_and_checks": ["Our own mean-field simulations of thermal ALD on one face of the film, every 25 °C from 50 to 650 °C, with rate constants from plane-wave DFT: rev-vdW-DF2's structures and vibrations, and each functional's single points. Doses are 10 Pa of the precursor for 2 s and 100 Pa of each co-reactant for 10 s. optB88-vdW is close kin to rev-vdW-DF2, and RPBE has no dispersion, which can give a molecule a false barrier to landing. The model has only the film's own surface and buries free carbon only where a quantity says so, so it can miss the decomposition that ends a real window. It assumes that by-products never return, so that an uphill cycle can run, that a dose of Si or B limits itself, and that just one layer of a compound film can react in a cycle, and mixes freely. It also assumes that H and a co-reactant's own species don't crowd the precursor's, though in DFT's layers they do. Many windows rest on that, so a note gives rev-vdW-DF2's value with shared crowding where it differs. Each cycle has its own list of steps, whose choice can change a carbon-bearing precursor's growth hundreds of times, and decide whether there is any. A full layer can jam, since a step's products need their whole size in it, which can give a false lack of growth. Growth can be very sensitive to those sizes: making one residue 7% smaller cut one cycle's a hundredfold, and giving fragments that differ only in H their own sizes, in place of one, moved some onsets by over 200 K, in several functionals alike. Growth counts as the film's where it's near its composition, the precursor doesn't go on depositing with its residues, and no one foreign solid stays favoured, with over one atom a nm² of its foreign elements on the face, through all the doses (in unlimited growth, the precursor's) of the last cycle, or of most of the last ones where they swing. One usually is after some dose, so a real film may be impure. Growth doesn't count as self-limited where a longer dose of the precursor, or of a co-reactant with Al or Zn, was found to raise the deposit steeply, to several layers. All four functionals put every checked deposition from a halide, a carbonyl or RuO4 too far uphill, by about half of its enthalpy's mean size, so a lack of growth, or etching, may be false even where they agree. This model missed our pass mark against published processes (70% of each outcome right, and temperatures within 50 K, better than guessing their median and 75% in order). So did an earlier version, whose cases guided its changes. It ran at its own doses, on flat faces, and is fitted to no case, but wasn't built blind to any. Growth counted, self-limited or not, at any temperature that the paper tried, unless one foreign solid stayed favoured. The figures are rev-vdW-DF2's. Its new cases are too few for a pass. Of 6 processes that grew the metal, it grew it in 3, but all of those are just old cases with one more dose. In 6 that grew an oxide or a nitride, it grew no metal, but nothing else either. For 7 precursors, its temperatures of decomposition were a mean 219 K from the published ones (42% of the absolute temperature; +162 K with its sign), or 120 K (23%; +40 K) if their carbon can become graphite, against 85 K for guessing their median. Many of the published ones are only upper bounds, and one is disputed. On the old cases, which are no test of the changes, it grew the metal in 19 of the 24 that did (RPBE in 4, and rev-vdW-DF2 in 2 if every adsorbate crowds every other), and wrongly in 3 of the 11 that didn't. It was off by 78 K (16%; +58 K) in 18 lowest reported temperatures of growth, against 47 K for guessing, and by 267 K (50%; +255 K) in 8 of decomposition, or 126 K (24%; +37 K) with graphite, against 86 K. Temperatures outside 50 to 650 °C count as those ends, and without graphite 9 of the 15 precursors didn't decompose below 650 °C. Most of the processes that grew the metal burn the ligands of Ru, Rh or Ir, and none confirms the model's growth from a chloride, or of a silicide or an aluminide. The model also missed our pass mark on published processes for Co, Cu, Ni, Pt, W and four nitrides, with no silicide or aluminide among them. They were listed beforehand, but the model was then changed after runs on closely related cycles, and a few weren't calculated. In rev-vdW-DF2 it grew the metal in 13 of 15 that did (7 if every adsorbate crowds every other, and 4 in RPBE), though two of those were only a Cu precursor's own decomposition. The count stayed at 13 until more of nitrogen's steps were added, which made it 14, but that came after these results had been seen, so the gain is no test. It grew the metal in just 2 of 12 more that had been set aside as poorer tests. It grew a conducting nitride in 2 of 10 that did, and only from 450 °C. Of 28 that gave an oxide, another nitride or nothing, it wrongly grew the conductor in 11 (4 with that crowding), and nothing in 14. With O₂ or O₃ as the only co-reactant, all 12 processes of Co, Cu, Ni and W really gave oxides, but it gave the metal in 7. It was off by a mean 122 K (23% of the absolute temperature; +89 K with its sign) in 11 lowest reported temperatures of growth, most of all on the nitrides, against 79 K for guessing their median. In 11 temperatures of decomposition, many only bounds and none on Cu or Ni, it was off by 264 K (51%; +264 K), or 135 K (26%; +84 K) with graphite, against 66 K. Those figures count as 650 °C the 2 that didn't grow below that, and the 7 that didn't decompose (1 with graphite)."], "members": [{"member": "Ru(0001)", "note": "With shared crowding, none. The cycles already deposit from 473 K in optB88-vdW (solid RuO2), and only the favouring of that solid keeps this from counting. How much of it would form wasn't calculated. At 325 °C rev-vdW-DF2 favours solid C after Ru(dmbd)(CO)3, by 1.00 eV an atom; and RuO2 after O3, by 0.78 eV an atom. The model keeps such atoms on top, for another dose to remove, so a real film may be less pure, or that solid. The precursor's carbon has no sink in the model's main runs, so any that stays shuts the face, and limits the growth by assumption. A lack of deposition by the precursor alone, or a window's upper end, is therefore no sign that it's stable. In the other limit, if its carbon can also become graphite with no barrier, which may be too easy, the precursor alone first goes on depositing at 275 °C in rev-vdW-DF2. Only bare C atoms and chains become graphite, so any other fragments can jam the face, and delay that by over 100 K. At 250 °C in rev-vdW-DF2 the cycles don't settle, but swing, and their mean is given. Such swings need the model's uniform layer, and may not be real.", "rev-vdW-DF2": 448.0, "r²SCAN+rVV10": 473.0, "optB88-vdW": 498.0, "RPBE": 473.0}, {"member": "Ru(10-11)", "note": "With shared crowding, none. At 300 °C rev-vdW-DF2 favours solid C after Ru(dmbd)(CO)3, by 0.75 eV an atom; and RuO2 after O3, by 0.71 eV an atom. The model keeps such atoms on top, for another dose to remove, so a real film may be less pure, or that solid. As the precursor lands, a ligand already lets go of much of its hold on the metal, so its binding includes that, and its first barriers aren't those of the whole molecule. Whether a search finds such a form is partly chance, and can make similar precursors' binding differ by over 2 eV. The precursor's carbon has no sink in the model's main runs, so any that stays shuts the face, and limits the growth by assumption. A lack of deposition by the precursor alone, or a window's upper end, is therefore no sign that it's stable. In the other limit, if its carbon can also become graphite with no barrier, which may be too easy, the precursor alone first goes on depositing at 275 °C in rev-vdW-DF2. Only bare C atoms and chains become graphite, so any other fragments can jam the face, and delay that by over 100 K. RuO3 leaves as fast as its vapour pressure in the model allows at 650 °C in r²SCAN+rVV10. That rate is an upper bound, and the pressure can be several powers of ten off, so any etching, onset or end of growth there is unsure. Near or below the simulated amounts of O*, DFT's layers rebuild the face or react, so their saturation is unsure, and a real face may go on reacting.", "rev-vdW-DF2": 348.0, "r²SCAN+rVV10": 373.0, "optB88-vdW": 373.0, "RPBE": 448.0}, {"member": "Ru(10-15)", "note": "With shared crowding, none. The cycles already deposit from 473 K in r²SCAN+rVV10 (solid RuO2), and only the favouring of that solid keeps this from counting. How much of it would form wasn't calculated. At 300 °C rev-vdW-DF2 favours solid C after Ru(dmbd)(CO)3, by 0.77 eV an atom; and RuO2 after O3, by 0.68 eV an atom. The model keeps such atoms on top, for another dose to remove, so a real film may be less pure, or that solid. In the model all sites are alike, and each fragment and top has the best place that was found, so on this face every site can act as the step's edge, and the terraces have no paths of their own. As the precursor lands, a ligand already lets go of much of its hold on the metal, so its binding includes that, and its first barriers aren't those of the whole molecule. Whether a search finds such a form is partly chance, and can make similar precursors' binding differ by over 2 eV. The precursor's carbon has no sink in the model's main runs, so any that stays shuts the face, and limits the growth by assumption. A lack of deposition by the precursor alone, or a window's upper end, is therefore no sign that it's stable. In the other limit, if its carbon can also become graphite with no barrier, which may be too easy, the precursor alone first goes on depositing at 200 °C in rev-vdW-DF2. Only bare C atoms and chains become graphite, so any other fragments can jam the face, and delay that by over 100 K. RuO2 or RuO3 leaves as fast as its vapour pressure in the model allows at 550 to 650 °C in rev-vdW-DF2; 600 to 650 °C in r²SCAN+rVV10; 525 to 650 °C in optB88-vdW; 400 to 600 °C in RPBE. That rate is an upper bound, and the pressure can be several powers of ten off, so any etching, onset or end of growth there is unsure. Growth counts as self-limited at 275 °C in RPBE, though it's unlimited at a lower temperature. Only thresholds tell the two apart, so it may still rise in step with the dose. At 175 °C in rev-vdW-DF2; 200 °C in r²SCAN+rVV10; 175 °C in optB88-vdW the cycles don't settle, but swing, and their mean is given. Such swings need the model's uniform layer, and may not be real. Up to 400 °C the film is etched as RuO4 in only some functionals (300 to 400 °C in RPBE), so that may be their error. Near or below the simulated amounts of O*, DFT's layers rebuild the face or react, so their saturation is unsure, and a real face may go on reacting.", "rev-vdW-DF2": 373.0, "r²SCAN+rVV10": 498.0, "optB88-vdW": 398.0, "RPBE": 398.0}], "agreement": {"margin": 25.0, "all methods but RPBE": {"on_each_member's_sign": {"agree": 3, "disagree": 0}, "on_each_pair's_order": {"agree": 1, "disagree": 0, "too_close_to_tell": 2}}, "all methods": {"on_each_member's_sign": {"agree": 3, "disagree": 0}, "on_each_pair's_order": {"agree": 0, "disagree": 1, "too_close_to_tell": 2}}, "r²SCAN+rVV10 against rev-vdW-DF2": {"on_each_member's_sign": {"agree": 3, "disagree": 0}, "on_each_pair's_order": {"agree": 1, "disagree": 0, "too_close_to_tell": 2}, "mean_difference": 58.3, "mean_absolute_difference_as_percent_of_the_mean_size": 15.0, "mean_absolute_difference_in_changes_between_members_as_percent_of_their_mean_size": 100.0}, "optB88-vdW against rev-vdW-DF2": {"on_each_member's_sign": {"agree": 3, "disagree": 0}, "on_each_pair's_order": {"agree": 2, "disagree": 0, "too_close_to_tell": 1}, "mean_difference": 33.3, "mean_absolute_difference_as_percent_of_the_mean_size": 8.6, "mean_absolute_difference_in_changes_between_members_as_percent_of_their_mean_size": 25.0}, "RPBE against rev-vdW-DF2": {"on_each_member's_sign": {"agree": 3, "disagree": 0}, "on_each_pair's_order": {"agree": 1, "disagree": 0, "too_close_to_tell": 2}, "mean_difference": 50.0, "mean_absolute_difference_as_percent_of_the_mean_size": 12.8, "mean_absolute_difference_in_changes_between_members_as_percent_of_their_mean_size": 75.0}}}, {"quantity": "the lowest temperature at which one dose of the precursor by itself leaves a C atom a nm² in broken ligands, in K", "methods_and_checks": ["Our own mean-field simulations of thermal ALD on one face of the film, every 25 °C from 50 to 650 °C, with rate constants from plane-wave DFT: rev-vdW-DF2's structures and vibrations, and each functional's single points. Doses are 10 Pa of the precursor for 2 s and 100 Pa of each co-reactant for 10 s. optB88-vdW is close kin to rev-vdW-DF2, and RPBE has no dispersion, which can give a molecule a false barrier to landing. The model has only the film's own surface and buries free carbon only where a quantity says so, so it can miss the decomposition that ends a real window. It assumes that by-products never return, so that an uphill cycle can run, that a dose of Si or B limits itself, and that just one layer of a compound film can react in a cycle, and mixes freely. It also assumes that H and a co-reactant's own species don't crowd the precursor's, though in DFT's layers they do. Many windows rest on that, so a note gives rev-vdW-DF2's value with shared crowding where it differs. Each cycle has its own list of steps, whose choice can change a carbon-bearing precursor's growth hundreds of times, and decide whether there is any. A full layer can jam, since a step's products need their whole size in it, which can give a false lack of growth. Growth can be very sensitive to those sizes: making one residue 7% smaller cut one cycle's a hundredfold, and giving fragments that differ only in H their own sizes, in place of one, moved some onsets by over 200 K, in several functionals alike. Growth counts as the film's where it's near its composition, the precursor doesn't go on depositing with its residues, and no one foreign solid stays favoured, with over one atom a nm² of its foreign elements on the face, through all the doses (in unlimited growth, the precursor's) of the last cycle, or of most of the last ones where they swing. One usually is after some dose, so a real film may be impure. Growth doesn't count as self-limited where a longer dose of the precursor, or of a co-reactant with Al or Zn, was found to raise the deposit steeply, to several layers. All four functionals put every checked deposition from a halide, a carbonyl or RuO4 too far uphill, by about half of its enthalpy's mean size, so a lack of growth, or etching, may be false even where they agree. This model missed our pass mark against published processes (70% of each outcome right, and temperatures within 50 K, better than guessing their median and 75% in order). So did an earlier version, whose cases guided its changes. It ran at its own doses, on flat faces, and is fitted to no case, but wasn't built blind to any. Growth counted, self-limited or not, at any temperature that the paper tried, unless one foreign solid stayed favoured. The figures are rev-vdW-DF2's. Its new cases are too few for a pass. Of 6 processes that grew the metal, it grew it in 3, but all of those are just old cases with one more dose. In 6 that grew an oxide or a nitride, it grew no metal, but nothing else either. For 7 precursors, its temperatures of decomposition were a mean 219 K from the published ones (42% of the absolute temperature; +162 K with its sign), or 120 K (23%; +40 K) if their carbon can become graphite, against 85 K for guessing their median. Many of the published ones are only upper bounds, and one is disputed. On the old cases, which are no test of the changes, it grew the metal in 19 of the 24 that did (RPBE in 4, and rev-vdW-DF2 in 2 if every adsorbate crowds every other), and wrongly in 3 of the 11 that didn't. It was off by 78 K (16%; +58 K) in 18 lowest reported temperatures of growth, against 47 K for guessing, and by 267 K (50%; +255 K) in 8 of decomposition, or 126 K (24%; +37 K) with graphite, against 86 K. Temperatures outside 50 to 650 °C count as those ends, and without graphite 9 of the 15 precursors didn't decompose below 650 °C. Most of the processes that grew the metal burn the ligands of Ru, Rh or Ir, and none confirms the model's growth from a chloride, or of a silicide or an aluminide. The model also missed our pass mark on published processes for Co, Cu, Ni, Pt, W and four nitrides, with no silicide or aluminide among them. They were listed beforehand, but the model was then changed after runs on closely related cycles, and a few weren't calculated. In rev-vdW-DF2 it grew the metal in 13 of 15 that did (7 if every adsorbate crowds every other, and 4 in RPBE), though two of those were only a Cu precursor's own decomposition. The count stayed at 13 until more of nitrogen's steps were added, which made it 14, but that came after these results had been seen, so the gain is no test. It grew the metal in just 2 of 12 more that had been set aside as poorer tests. It grew a conducting nitride in 2 of 10 that did, and only from 450 °C. Of 28 that gave an oxide, another nitride or nothing, it wrongly grew the conductor in 11 (4 with that crowding), and nothing in 14. With O₂ or O₃ as the only co-reactant, all 12 processes of Co, Cu, Ni and W really gave oxides, but it gave the metal in 7. It was off by a mean 122 K (23% of the absolute temperature; +89 K with its sign) in 11 lowest reported temperatures of growth, most of all on the nitrides, against 79 K for guessing their median. In 11 temperatures of decomposition, many only bounds and none on Cu or Ni, it was off by 264 K (51%; +264 K), or 135 K (26%; +84 K) with graphite, against 66 K. Those figures count as 650 °C the 2 that didn't grow below that, and the 7 that didn't decompose (1 with graphite)."], "members": [{"member": "Ru(0001)", "note": "Perhaps lower in rev-vdW-DF2, r²SCAN+rVV10, optB88-vdW and RPBE. The precursor's carbon has no sink in the model's main runs, so any that stays shuts the face, and limits the growth by assumption. A lack of deposition by the precursor alone, or a window's upper end, is therefore no sign that it's stable. In the other limit, if its carbon can also become graphite with no barrier, which may be too easy, the precursor alone first goes on depositing at 275 °C in rev-vdW-DF2. Only bare C atoms and chains become graphite, so any other fragments can jam the face, and delay that by over 100 K.", "rev-vdW-DF2": 323.0, "r²SCAN+rVV10": 323.0, "optB88-vdW": 323.0, "RPBE": 323.0}, {"member": "Ru(10-11)", "note": "Perhaps lower in rev-vdW-DF2, r²SCAN+rVV10, optB88-vdW and RPBE. As the precursor lands, a ligand already lets go of much of its hold on the metal, so its binding includes that, and its first barriers aren't those of the whole molecule. Whether a search finds such a form is partly chance, and can make similar precursors' binding differ by over 2 eV. The precursor's carbon has no sink in the model's main runs, so any that stays shuts the face, and limits the growth by assumption. A lack of deposition by the precursor alone, or a window's upper end, is therefore no sign that it's stable. In the other limit, if its carbon can also become graphite with no barrier, which may be too easy, the precursor alone first goes on depositing at 275 °C in rev-vdW-DF2. Only bare C atoms and chains become graphite, so any other fragments can jam the face, and delay that by over 100 K. Near or below the simulated amounts of O*, DFT's layers rebuild the face or react, so their saturation is unsure, and a real face may go on reacting.", "rev-vdW-DF2": 323.0, "r²SCAN+rVV10": 323.0, "optB88-vdW": 323.0, "RPBE": 323.0}, {"member": "Ru(10-15)", "note": "Perhaps lower in rev-vdW-DF2, r²SCAN+rVV10, optB88-vdW and RPBE. In the model all sites are alike, and each fragment and top has the best place that was found, so on this face every site can act as the step's edge, and the terraces have no paths of their own. As the precursor lands, a ligand already lets go of much of its hold on the metal, so its binding includes that, and its first barriers aren't those of the whole molecule. Whether a search finds such a form is partly chance, and can make similar precursors' binding differ by over 2 eV. The precursor's carbon has no sink in the model's main runs, so any that stays shuts the face, and limits the growth by assumption. A lack of deposition by the precursor alone, or a window's upper end, is therefore no sign that it's stable. In the other limit, if its carbon can also become graphite with no barrier, which may be too easy, the precursor alone first goes on depositing at 200 °C in rev-vdW-DF2. Only bare C atoms and chains become graphite, so any other fragments can jam the face, and delay that by over 100 K. Near or below the simulated amounts of O*, DFT's layers rebuild the face or react, so their saturation is unsure, and a real face may go on reacting.", "rev-vdW-DF2": 323.0, "r²SCAN+rVV10": 323.0, "optB88-vdW": 323.0, "RPBE": 323.0}], "agreement": {"margin": 25.0, "all methods but RPBE": {"on_each_member's_sign": {"agree": 3, "disagree": 0}, "on_each_pair's_order": {"agree": 0, "disagree": 0, "too_close_to_tell": 3}}, "all methods": {"on_each_member's_sign": {"agree": 3, "disagree": 0}, "on_each_pair's_order": {"agree": 0, "disagree": 0, "too_close_to_tell": 3}}, "r²SCAN+rVV10 against rev-vdW-DF2": {"on_each_member's_sign": {"agree": 3, "disagree": 0}, "on_each_pair's_order": {"agree": 0, "disagree": 0, "too_close_to_tell": 3}, "mean_difference": 0.0, "mean_absolute_difference_as_percent_of_the_mean_size": 0.0, "mean_absolute_difference_in_changes_between_members_as_percent_of_their_mean_size": null}, "optB88-vdW against rev-vdW-DF2": {"on_each_member's_sign": {"agree": 3, "disagree": 0}, "on_each_pair's_order": {"agree": 0, "disagree": 0, "too_close_to_tell": 3}, "mean_difference": 0.0, "mean_absolute_difference_as_percent_of_the_mean_size": 0.0, "mean_absolute_difference_in_changes_between_members_as_percent_of_their_mean_size": null}, "RPBE against rev-vdW-DF2": {"on_each_member's_sign": {"agree": 3, "disagree": 0}, "on_each_pair's_order": {"agree": 0, "disagree": 0, "too_close_to_tell": 3}, "mean_difference": 0.0, "mean_absolute_difference_as_percent_of_the_mean_size": 0.0, "mean_absolute_difference_in_changes_between_members_as_percent_of_their_mean_size": null}}}, {"quantity": "the lowest temperature at which the precursor by itself goes on depositing if its carbon can also become graphite with no barrier, in K", "methods_and_checks": ["Our own mean-field simulations of thermal ALD on one face of the film, every 25 °C from 50 to 650 °C, with rate constants from plane-wave DFT: rev-vdW-DF2's structures and vibrations, and each functional's single points. Doses are 10 Pa of the precursor for 2 s and 100 Pa of each co-reactant for 10 s. optB88-vdW is close kin to rev-vdW-DF2, and RPBE has no dispersion, which can give a molecule a false barrier to landing. The model has only the film's own surface and buries free carbon only where a quantity says so, so it can miss the decomposition that ends a real window. It assumes that by-products never return, so that an uphill cycle can run, that a dose of Si or B limits itself, and that just one layer of a compound film can react in a cycle, and mixes freely. It also assumes that H and a co-reactant's own species don't crowd the precursor's, though in DFT's layers they do. Many windows rest on that, so a note gives rev-vdW-DF2's value with shared crowding where it differs. Each cycle has its own list of steps, whose choice can change a carbon-bearing precursor's growth hundreds of times, and decide whether there is any. A full layer can jam, since a step's products need their whole size in it, which can give a false lack of growth. Growth can be very sensitive to those sizes: making one residue 7% smaller cut one cycle's a hundredfold, and giving fragments that differ only in H their own sizes, in place of one, moved some onsets by over 200 K, in several functionals alike. Growth counts as the film's where it's near its composition, the precursor doesn't go on depositing with its residues, and no one foreign solid stays favoured, with over one atom a nm² of its foreign elements on the face, through all the doses (in unlimited growth, the precursor's) of the last cycle, or of most of the last ones where they swing. One usually is after some dose, so a real film may be impure. Growth doesn't count as self-limited where a longer dose of the precursor, or of a co-reactant with Al or Zn, was found to raise the deposit steeply, to several layers. All four functionals put every checked deposition from a halide, a carbonyl or RuO4 too far uphill, by about half of its enthalpy's mean size, so a lack of growth, or etching, may be false even where they agree. This model missed our pass mark against published processes (70% of each outcome right, and temperatures within 50 K, better than guessing their median and 75% in order). So did an earlier version, whose cases guided its changes. It ran at its own doses, on flat faces, and is fitted to no case, but wasn't built blind to any. Growth counted, self-limited or not, at any temperature that the paper tried, unless one foreign solid stayed favoured. The figures are rev-vdW-DF2's. Its new cases are too few for a pass. Of 6 processes that grew the metal, it grew it in 3, but all of those are just old cases with one more dose. In 6 that grew an oxide or a nitride, it grew no metal, but nothing else either. For 7 precursors, its temperatures of decomposition were a mean 219 K from the published ones (42% of the absolute temperature; +162 K with its sign), or 120 K (23%; +40 K) if their carbon can become graphite, against 85 K for guessing their median. Many of the published ones are only upper bounds, and one is disputed. On the old cases, which are no test of the changes, it grew the metal in 19 of the 24 that did (RPBE in 4, and rev-vdW-DF2 in 2 if every adsorbate crowds every other), and wrongly in 3 of the 11 that didn't. It was off by 78 K (16%; +58 K) in 18 lowest reported temperatures of growth, against 47 K for guessing, and by 267 K (50%; +255 K) in 8 of decomposition, or 126 K (24%; +37 K) with graphite, against 86 K. Temperatures outside 50 to 650 °C count as those ends, and without graphite 9 of the 15 precursors didn't decompose below 650 °C. Most of the processes that grew the metal burn the ligands of Ru, Rh or Ir, and none confirms the model's growth from a chloride, or of a silicide or an aluminide. The model also missed our pass mark on published processes for Co, Cu, Ni, Pt, W and four nitrides, with no silicide or aluminide among them. They were listed beforehand, but the model was then changed after runs on closely related cycles, and a few weren't calculated. In rev-vdW-DF2 it grew the metal in 13 of 15 that did (7 if every adsorbate crowds every other, and 4 in RPBE), though two of those were only a Cu precursor's own decomposition. The count stayed at 13 until more of nitrogen's steps were added, which made it 14, but that came after these results had been seen, so the gain is no test. It grew the metal in just 2 of 12 more that had been set aside as poorer tests. It grew a conducting nitride in 2 of 10 that did, and only from 450 °C. Of 28 that gave an oxide, another nitride or nothing, it wrongly grew the conductor in 11 (4 with that crowding), and nothing in 14. With O₂ or O₃ as the only co-reactant, all 12 processes of Co, Cu, Ni and W really gave oxides, but it gave the metal in 7. It was off by a mean 122 K (23% of the absolute temperature; +89 K with its sign) in 11 lowest reported temperatures of growth, most of all on the nitrides, against 79 K for guessing their median. In 11 temperatures of decomposition, many only bounds and none on Cu or Ni, it was off by 264 K (51%; +264 K), or 135 K (26%; +84 K) with graphite, against 66 K. Those figures count as 650 °C the 2 that didn't grow below that, and the 7 that didn't decompose (1 with graphite)."], "members": [{"member": "Ru(0001)", "note": "With shared crowding, 573 K. The precursor's carbon has no sink in the model's main runs, so any that stays shuts the face, and limits the growth by assumption. A lack of deposition by the precursor alone, or a window's upper end, is therefore no sign that it's stable. In the other limit, if its carbon can also become graphite with no barrier, which may be too easy, the precursor alone first goes on depositing at 275 °C in rev-vdW-DF2. Only bare C atoms and chains become graphite, so any other fragments can jam the face, and delay that by over 100 K.", "rev-vdW-DF2": 548.0, "r²SCAN+rVV10": 548.0, "optB88-vdW": 548.0, "RPBE": 473.0}, {"member": "Ru(10-11)", "note": "As the precursor lands, a ligand already lets go of much of its hold on the metal, so its binding includes that, and its first barriers aren't those of the whole molecule. Whether a search finds such a form is partly chance, and can make similar precursors' binding differ by over 2 eV. The precursor's carbon has no sink in the model's main runs, so any that stays shuts the face, and limits the growth by assumption. A lack of deposition by the precursor alone, or a window's upper end, is therefore no sign that it's stable. In the other limit, if its carbon can also become graphite with no barrier, which may be too easy, the precursor alone first goes on depositing at 275 °C in rev-vdW-DF2. Only bare C atoms and chains become graphite, so any other fragments can jam the face, and delay that by over 100 K. Near or below the simulated amounts of O*, DFT's layers rebuild the face or react, so their saturation is unsure, and a real face may go on reacting.", "rev-vdW-DF2": 548.0, "r²SCAN+rVV10": 548.0, "optB88-vdW": 573.0, "RPBE": 473.0}, {"member": "Ru(10-15)", "note": "With shared crowding, 448 K. In the model all sites are alike, and each fragment and top has the best place that was found, so on this face every site can act as the step's edge, and the terraces have no paths of their own. As the precursor lands, a ligand already lets go of much of its hold on the metal, so its binding includes that, and its first barriers aren't those of the whole molecule. Whether a search finds such a form is partly chance, and can make similar precursors' binding differ by over 2 eV. The precursor's carbon has no sink in the model's main runs, so any that stays shuts the face, and limits the growth by assumption. A lack of deposition by the precursor alone, or a window's upper end, is therefore no sign that it's stable. In the other limit, if its carbon can also become graphite with no barrier, which may be too easy, the precursor alone first goes on depositing at 200 °C in rev-vdW-DF2. Only bare C atoms and chains become graphite, so any other fragments can jam the face, and delay that by over 100 K. Near or below the simulated amounts of O*, DFT's layers rebuild the face or react, so their saturation is unsure, and a real face may go on reacting.", "rev-vdW-DF2": 473.0, "r²SCAN+rVV10": 498.0, "optB88-vdW": 473.0, "RPBE": 473.0}], "agreement": {"margin": 25.0, "all methods but RPBE": {"on_each_member's_sign": {"agree": 3, "disagree": 0}, "on_each_pair's_order": {"agree": 2, "disagree": 0, "too_close_to_tell": 1}}, "all methods": {"on_each_member's_sign": {"agree": 3, "disagree": 0}, "on_each_pair's_order": {"agree": 0, "disagree": 0, "too_close_to_tell": 3}}, "r²SCAN+rVV10 against rev-vdW-DF2": {"on_each_member's_sign": {"agree": 3, "disagree": 0}, "on_each_pair's_order": {"agree": 2, "disagree": 0, "too_close_to_tell": 1}, "mean_difference": 8.33, "mean_absolute_difference_as_percent_of_the_mean_size": 1.6, "mean_absolute_difference_in_changes_between_members_as_percent_of_their_mean_size": 33.3}, "optB88-vdW against rev-vdW-DF2": {"on_each_member's_sign": {"agree": 3, "disagree": 0}, "on_each_pair's_order": {"agree": 2, "disagree": 0, "too_close_to_tell": 1}, "mean_difference": 8.33, "mean_absolute_difference_as_percent_of_the_mean_size": 1.6, "mean_absolute_difference_in_changes_between_members_as_percent_of_their_mean_size": 33.3}, "RPBE against rev-vdW-DF2": {"on_each_member's_sign": {"agree": 3, "disagree": 0}, "on_each_pair's_order": {"agree": 0, "disagree": 0, "too_close_to_tell": 3}, "mean_difference": -50.0, "mean_absolute_difference_as_percent_of_the_mean_size": 9.6, "mean_absolute_difference_in_changes_between_members_as_percent_of_their_mean_size": 100.0}}}, {"quantity": "the width of the film's window of self-limited growth up to 400 °C, in K (25 for each temperature in it)", "methods_and_checks": ["Our own mean-field simulations of thermal ALD on one face of the film, every 25 °C from 50 to 650 °C, with rate constants from plane-wave DFT: rev-vdW-DF2's structures and vibrations, and each functional's single points. Doses are 10 Pa of the precursor for 2 s and 100 Pa of each co-reactant for 10 s. optB88-vdW is close kin to rev-vdW-DF2, and RPBE has no dispersion, which can give a molecule a false barrier to landing. The model has only the film's own surface and buries free carbon only where a quantity says so, so it can miss the decomposition that ends a real window. It assumes that by-products never return, so that an uphill cycle can run, that a dose of Si or B limits itself, and that just one layer of a compound film can react in a cycle, and mixes freely. It also assumes that H and a co-reactant's own species don't crowd the precursor's, though in DFT's layers they do. Many windows rest on that, so a note gives rev-vdW-DF2's value with shared crowding where it differs. Each cycle has its own list of steps, whose choice can change a carbon-bearing precursor's growth hundreds of times, and decide whether there is any. A full layer can jam, since a step's products need their whole size in it, which can give a false lack of growth. Growth can be very sensitive to those sizes: making one residue 7% smaller cut one cycle's a hundredfold, and giving fragments that differ only in H their own sizes, in place of one, moved some onsets by over 200 K, in several functionals alike. Growth counts as the film's where it's near its composition, the precursor doesn't go on depositing with its residues, and no one foreign solid stays favoured, with over one atom a nm² of its foreign elements on the face, through all the doses (in unlimited growth, the precursor's) of the last cycle, or of most of the last ones where they swing. One usually is after some dose, so a real film may be impure. Growth doesn't count as self-limited where a longer dose of the precursor, or of a co-reactant with Al or Zn, was found to raise the deposit steeply, to several layers. All four functionals put every checked deposition from a halide, a carbonyl or RuO4 too far uphill, by about half of its enthalpy's mean size, so a lack of growth, or etching, may be false even where they agree. This model missed our pass mark against published processes (70% of each outcome right, and temperatures within 50 K, better than guessing their median and 75% in order). So did an earlier version, whose cases guided its changes. It ran at its own doses, on flat faces, and is fitted to no case, but wasn't built blind to any. Growth counted, self-limited or not, at any temperature that the paper tried, unless one foreign solid stayed favoured. The figures are rev-vdW-DF2's. Its new cases are too few for a pass. Of 6 processes that grew the metal, it grew it in 3, but all of those are just old cases with one more dose. In 6 that grew an oxide or a nitride, it grew no metal, but nothing else either. For 7 precursors, its temperatures of decomposition were a mean 219 K from the published ones (42% of the absolute temperature; +162 K with its sign), or 120 K (23%; +40 K) if their carbon can become graphite, against 85 K for guessing their median. Many of the published ones are only upper bounds, and one is disputed. On the old cases, which are no test of the changes, it grew the metal in 19 of the 24 that did (RPBE in 4, and rev-vdW-DF2 in 2 if every adsorbate crowds every other), and wrongly in 3 of the 11 that didn't. It was off by 78 K (16%; +58 K) in 18 lowest reported temperatures of growth, against 47 K for guessing, and by 267 K (50%; +255 K) in 8 of decomposition, or 126 K (24%; +37 K) with graphite, against 86 K. Temperatures outside 50 to 650 °C count as those ends, and without graphite 9 of the 15 precursors didn't decompose below 650 °C. Most of the processes that grew the metal burn the ligands of Ru, Rh or Ir, and none confirms the model's growth from a chloride, or of a silicide or an aluminide. The model also missed our pass mark on published processes for Co, Cu, Ni, Pt, W and four nitrides, with no silicide or aluminide among them. They were listed beforehand, but the model was then changed after runs on closely related cycles, and a few weren't calculated. In rev-vdW-DF2 it grew the metal in 13 of 15 that did (7 if every adsorbate crowds every other, and 4 in RPBE), though two of those were only a Cu precursor's own decomposition. The count stayed at 13 until more of nitrogen's steps were added, which made it 14, but that came after these results had been seen, so the gain is no test. It grew the metal in just 2 of 12 more that had been set aside as poorer tests. It grew a conducting nitride in 2 of 10 that did, and only from 450 °C. Of 28 that gave an oxide, another nitride or nothing, it wrongly grew the conductor in 11 (4 with that crowding), and nothing in 14. With O₂ or O₃ as the only co-reactant, all 12 processes of Co, Cu, Ni and W really gave oxides, but it gave the metal in 7. It was off by a mean 122 K (23% of the absolute temperature; +89 K with its sign) in 11 lowest reported temperatures of growth, most of all on the nitrides, against 79 K for guessing their median. In 11 temperatures of decomposition, many only bounds and none on Cu or Ni, it was off by 264 K (51%; +264 K), or 135 K (26%; +84 K) with graphite, against 66 K. Those figures count as 650 °C the 2 that didn't grow below that, and the 7 that didn't decompose (1 with graphite)."], "members": [{"member": "Ru(0001)", "note": "With shared crowding, 0 K. The precursor's own deposition leaves 25 K of rev-vdW-DF2's window if its carbon can also become graphite with no barrier. At 325 °C rev-vdW-DF2 favours solid C after Ru(dmbd)(CO)3, by 1.00 eV an atom; and RuO2 after O3, by 0.78 eV an atom. The model keeps such atoms on top, for another dose to remove, so a real film may be less pure, or that solid. The precursor's carbon has no sink in the model's main runs, so any that stays shuts the face, and limits the growth by assumption. A lack of deposition by the precursor alone, or a window's upper end, is therefore no sign that it's stable. In the other limit, if its carbon can also become graphite with no barrier, which may be too easy, the precursor alone first goes on depositing at 275 °C in rev-vdW-DF2. Only bare C atoms and chains become graphite, so any other fragments can jam the face, and delay that by over 100 K. At 250 °C in rev-vdW-DF2 the cycles don't settle, but swing, and their mean is given. Such swings need the model's uniform layer, and may not be real.", "rev-vdW-DF2": 175.0, "r²SCAN+rVV10": 125.0, "optB88-vdW": 200.0, "RPBE": 225.0}, {"member": "Ru(10-11)", "note": "With shared crowding, 0 K. The precursor's own deposition leaves 100 K of rev-vdW-DF2's window if its carbon can also become graphite with no barrier. At 300 °C rev-vdW-DF2 favours solid C after Ru(dmbd)(CO)3, by 0.75 eV an atom; and RuO2 after O3, by 0.71 eV an atom. The model keeps such atoms on top, for another dose to remove, so a real film may be less pure, or that solid. As the precursor lands, a ligand already lets go of much of its hold on the metal, so its binding includes that, and its first barriers aren't those of the whole molecule. Whether a search finds such a form is partly chance, and can make similar precursors' binding differ by over 2 eV. The precursor's carbon has no sink in the model's main runs, so any that stays shuts the face, and limits the growth by assumption. A lack of deposition by the precursor alone, or a window's upper end, is therefore no sign that it's stable. In the other limit, if its carbon can also become graphite with no barrier, which may be too easy, the precursor alone first goes on depositing at 275 °C in rev-vdW-DF2. Only bare C atoms and chains become graphite, so any other fragments can jam the face, and delay that by over 100 K. RuO3 leaves as fast as its vapour pressure in the model allows at 650 °C in r²SCAN+rVV10. That rate is an upper bound, and the pressure can be several powers of ten off, so any etching, onset or end of growth there is unsure. Near or below the simulated amounts of O*, DFT's layers rebuild the face or react, so their saturation is unsure, and a real face may go on reacting.", "rev-vdW-DF2": 250.0, "r²SCAN+rVV10": 250.0, "optB88-vdW": 200.0, "RPBE": 250.0}, {"member": "Ru(10-15)", "note": "With shared crowding, 0 K. The precursor's own deposition leaves 50 K of rev-vdW-DF2's window if its carbon can also become graphite with no barrier. At 300 °C rev-vdW-DF2 favours solid C after Ru(dmbd)(CO)3, by 0.77 eV an atom; and RuO2 after O3, by 0.68 eV an atom. The model keeps such atoms on top, for another dose to remove, so a real film may be less pure, or that solid. In the model all sites are alike, and each fragment and top has the best place that was found, so on this face every site can act as the step's edge, and the terraces have no paths of their own. As the precursor lands, a ligand already lets go of much of its hold on the metal, so its binding includes that, and its first barriers aren't those of the whole molecule. Whether a search finds such a form is partly chance, and can make similar precursors' binding differ by over 2 eV. The precursor's carbon has no sink in the model's main runs, so any that stays shuts the face, and limits the growth by assumption. A lack of deposition by the precursor alone, or a window's upper end, is therefore no sign that it's stable. In the other limit, if its carbon can also become graphite with no barrier, which may be too easy, the precursor alone first goes on depositing at 200 °C in rev-vdW-DF2. Only bare C atoms and chains become graphite, so any other fragments can jam the face, and delay that by over 100 K. RuO2 or RuO3 leaves as fast as its vapour pressure in the model allows at 550 to 650 °C in rev-vdW-DF2; 600 to 650 °C in r²SCAN+rVV10; 525 to 650 °C in optB88-vdW; 400 to 600 °C in RPBE. That rate is an upper bound, and the pressure can be several powers of ten off, so any etching, onset or end of growth there is unsure. Growth counts as self-limited at 275 °C in RPBE, though it's unlimited at a lower temperature. Only thresholds tell the two apart, so it may still rise in step with the dose. At 175 °C in rev-vdW-DF2; 200 °C in r²SCAN+rVV10; 175 °C in optB88-vdW the cycles don't settle, but swing, and their mean is given. Such swings need the model's uniform layer, and may not be real. Up to 400 °C the film is etched as RuO4 in only some functionals (300 to 400 °C in RPBE), so that may be their error. Near or below the simulated amounts of O*, DFT's layers rebuild the face or react, so their saturation is unsure, and a real face may go on reacting.", "rev-vdW-DF2": 250.0, "r²SCAN+rVV10": 200.0, "optB88-vdW": 250.0, "RPBE": 25.0}], "agreement": {"margin": 25.0, "all methods but RPBE": {"on_each_member's_sign": {"agree": 3, "disagree": 0}, "on_each_pair's_order": {"agree": 1, "disagree": 1, "too_close_to_tell": 1}}, "all methods": {"on_each_member's_sign": {"agree": 2, "disagree": 0, "too_close_to_tell": 1}, "on_each_pair's_order": {"agree": 0, "disagree": 2, "too_close_to_tell": 1}}, "r²SCAN+rVV10 against rev-vdW-DF2": {"on_each_member's_sign": {"agree": 3, "disagree": 0}, "on_each_pair's_order": {"agree": 2, "disagree": 0, "too_close_to_tell": 1}, "mean_difference": -33.3, "mean_absolute_difference_as_percent_of_the_mean_size": 14.8, "mean_absolute_difference_in_changes_between_members_as_percent_of_their_mean_size": 66.7}, "optB88-vdW against rev-vdW-DF2": {"on_each_member's_sign": {"agree": 3, "disagree": 0}, "on_each_pair's_order": {"agree": 1, "disagree": 0, "too_close_to_tell": 2}, "mean_difference": -8.33, "mean_absolute_difference_as_percent_of_the_mean_size": 11.1, "mean_absolute_difference_in_changes_between_members_as_percent_of_their_mean_size": 100.0}, "RPBE against rev-vdW-DF2": {"on_each_member's_sign": {"agree": 2, "disagree": 0, "too_close_to_tell": 1}, "on_each_pair's_order": {"agree": 0, "disagree": 1, "too_close_to_tell": 2}, "mean_difference": -58.3, "mean_absolute_difference_as_percent_of_the_mean_size": 40.7, "mean_absolute_difference_in_changes_between_members_as_percent_of_their_mean_size": 366.7}}}]}